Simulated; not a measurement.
{"formula": "Eu3PaO6", "space_group": "R-3", "property": "magnetic ground state among collinear orders", "method": {"name": "r²SCAN", "program": "dft", "known_error": "On compounds whose moments are Eu's in our tests, it told rightly whether a magnet has a net moment or is an antiferromagnet in 40 of 65, gave a net moment to 25 of the 51 antiferromagnets, and gave moments to all 6 that have no magnetic order. Its competing phases and elements may have used any of our builds. Put on one zero, their energies agreed within 0.13 meV per atom in nine of ten, but about one magnetic run in fifty ended in another state."}, "notes": ["The moments are spins alone, and a site's is that within a sphere whose radius is about 0.4 of its atom's shortest bond.", "A label such as Pa1 counts that element's sites, in the structure's order.", "The values with spin–orbit coupling rest on a further run, with no atom moved and the spins started along c. All the others leave it out.", "The polarisation is averaged over about 0.1 eV.", "Few compounds of Pa have been made, so a missing competing phase is likelier than usual.", "r²SCAN can make the volume of a compound of divalent Eu 5% too small.", "r²SCAN can choose the wrong magnetic order in a metal."], "caution": "Some of these results are doubtful; see the notes after them.", "structure": {"cell": {"a": 10.001, "c": 11.79}, "sites": [["Eu", "18f", 0.0366, 0.2664, 0.2121], ["Pa", "3a", 0, 0, 0], ["Pa", "3b", 0, 0, 0.5], ["O", "18f", 0.0256, 0.1804, 0.8823], ["O", "18f", 0.03, 0.2038, 0.407]], "relaxed_in": "r²SCAN", "starting_structure": "a guess, made by putting other elements into another crystal's structure, and relaxing or resizing it with learned potentials"}, "values": {"magnetic_order": "ferromagnetic", "kind_of_order_is_decided_in_this_method": true, "net_moment_μB_per_formula_unit": 20.0, "magnetisation_T": 1.37, "site_moments_μB": {"Eu": 6.43, "Pa1": 0.06, "Pa2": 0.05, "O1": -0.04, "O2": -0.04}, "spin_polarisation_at_fermi_level_percent": 100, "whole_band_gap_of_the_insulating_spin_eV": 3.97, "with_spin_orbit": {"sizes_of_spin_moments_μB": {"Eu": 6.41}, "net_spin_moment_μB_per_formula_unit": 19.93}, "without_it_on_the_same_k_points": {"sizes_of_spin_moments_μB": {"Eu": 6.43}, "net_spin_moment_μB_per_formula_unit": 20.0}, "list_of_orders": [{"order": "parallel spins", "energy_meV_per_magnetic_atom": 0}, {"order": "spins opposed in none of the Eu–Eu pairs at 3.64 Å, none at 3.68 Å and 2/3 at 3.76 Å", "energy_meV_per_magnetic_atom": 5.1}, {"order": "spins opposed in all of the Eu–Eu pairs at 3.64 Å, none at 3.68 Å and 2/3 at 3.76 Å", "energy_meV_per_magnetic_atom": 8.4}, {"order": "spins opposed in 1/3 of the Eu–Eu pairs at 3.64 Å, 2/3 at 3.68 Å and none at 3.76 Å", "energy_meV_per_magnetic_atom": 9.1}]}, "ground_state": {"method": "r²SCAN", "program": "dft", "energy_above_hull_meV_per_atom": 0}, "notes_on_the_results": {"notes": ["By their coarse meshes of k-points, the list's energies can be several meV off.", "This is the lowest state found from nine collinear starts. The list's distances and energies, per Eu, are from rougher runs with fewer k-points, on the structure relaxed from parallel spins. With the full k-points, and relaxed only where that promised a gain, the best other state lies 5.1 meV per Eu higher. The list leaves out further states, from +12.0 up.", "It is a half-metal, with its gap in the minority spin. r²SCAN puts europium's filled 4f states too high, which often closes a gap, and then makes its magnetic order and spin polarisation unreliable. In that functional the crystal's electrons nearly fill whole bands, so the real one may well be a semiconductor."]}}